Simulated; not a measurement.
{"formula": "Ca(BF4)2", "space_group": "C2/m", "property": "dielectric response", "method": {"name": "r²SCAN perturbation theory, at 0 K", "program": "dft", "known_error": "In our tests against measurements, in r²SCAN, electronic permittivities of main-group and closed-shell compounds were typically 4% too high (65 crystals), and static ones under 20 were 4% off (85, mostly measured at room temperature)."}, "notes": ["The indices and the reflectance, at normal incidence, hold well below the gap and above the vibrations, and the polarisability is by Clausius and Mossotti's relation. A single permittivity is a mean over directions, and the single index and the reflectance follow from the mean electronic permittivity. The principal indices are listed lowest first, and the birefringence is their spread.", "Tensors have x along a and y in the plane of a and b, and a Born tensor is that of the atom at its site's listed position, with a row for each direction of the field. An element's sites are numbered in the structure's order.", "The listed frequencies are harmonic, at Γ and transverse, with each degenerate set given once. Stability away from Γ wasn't calculated.", "The remaining notes are on the crystal's structure and ground state.", "The gap of a halide in r²SCAN is typically 25 to 35% too narrow, by our tests."], "caution": "Some of these results are doubtful; see the notes after them.", "values": {"static_permittivity": 3.87, "electronic_permittivity": 1.82, "ionic_permittivity": 2.04, "refractive_index": 1.35, "principal_refractive_indices": [1.34, 1.354, 1.354], "birefringence": 0.014, "reflectance_below_the_gap": 0.022, "electronic_polarisability_Å3_per_formula_unit": 7.25, "static_permittivity_tensor": [[4.07, 0, 0.02], [0, 4.11, 0], [0.02, 0, 3.42]], "electronic_permittivity_tensor": [[1.83, 0, 0], [0, 1.83, 0], [0, 0, 1.8]], "born_charges_e": [{"site": "Ca", "mean": 2.45, "tensor": [[2.55, 0, 0.05], [0, 2.55, 0], [-0.02, 0, 2.25]]}, {"site": "B", "mean": 2.43, "tensor": [[2.47, 0, -0.03], [0, 2.48, 0], [0.03, 0, 2.34]]}, {"site": "F1", "mean": -0.95, "tensor": [[-1.55, 0, -0.39], [0, -0.57, 0], [-0.35, 0, -0.72]]}, {"site": "F2", "mean": -0.8, "tensor": [[-0.6, 0, -0.06], [0, -0.59, 0], [-0.08, 0, -1.21]]}, {"site": "F3", "mean": -0.95, "tensor": [[-0.79, -0.4, 0.23], [-0.4, -1.29, 0.41], [0.21, 0.37, -0.77]]}], "infrared_active_frequencies_cm-1": [95, 105, 112, 229, 235, 241, 349, 351, 501, 538, 542, 785, 967, 971, 1183], "permittivity_that_each_adds": [0.01, 0.04, 0.0, 0.4, 0.56, 0.52, 0.01, 0.0, 0.01, 0.0, 0.0, 0.02, 0.19, 0.18, 0.1], "other_optical_frequencies_cm-1": [24, 29, 86, 140, 156, 160, 338, 342, 508, 542, 545, 798, 963, 972, 1178], "highest_polar_longitudinal_frequency_cm-1": 1284}, "measured": ["Measured on Ca(BF4)2 (Pbca): refractive index 1.36 (single crystal, at 589 nm, middle principal value).", "Measured on Ca(BF4)2 (Pbca): size of the birefringence 0.002 (single crystal, at 589 nm)."], "structure": {"cell": {"a": 9.663, "b": 5.585, "c": 5.239, "beta": 90.28}, "sites": [["Ca", "2a", 0, 0, 0], ["B", "4i", 0.3304, 0, 0.3261], ["F", "4i", 0.1886, 0, 0.2557], ["F", "4i", 0.3454, 0, 0.5837], ["F", "8j", 0.1079, 0.295, 0.7844]], "relaxed_in": "r²SCAN", "starting_structure": "a guess, made by putting other elements into another crystal's structure, and relaxing or resizing it with learned potentials"}, "ground_state": {"method": "r²SCAN", "program": "dft", "energy_above_hull_meV_per_atom": 37, "magnetic_order": "none"}, "notes_on_the_results": {"notes": ["Light that passes straight through the layers has indices of 1.354 and 1.354, which differ by 0.000.", "For a field straight across the layers the static permittivity is 3.42. Of the 2.04 that the ions add to the mean permittivity, 0.56 comes from the vibration at 235 cm⁻¹ (kinetic energy 77% Ca and 23% F), 0.52 from that at 241 cm⁻¹ (74% Ca and 26% F) and 0.40 from that at 229 cm⁻¹ (79% Ca and 20% F). The polar vibrations' mean frequency, weighted by what each adds and taken over inverse squares, is 270 cm⁻¹. That leaves out those under 229 cm⁻¹, which together add only 0.04.", "The lowest optical vibration's kinetic energy is 99% F, and the highest one's 76% B and 24% F.", "The lowest vibration at Γ, at 24 cm⁻¹, is too near zero to tell whether the crystal would distort.", "The structure's symmetry forbids piezoelectricity.", "The remaining notes are on the crystal's structure and ground state.", "The crystal's relaxation moved far from the starting structure.", "The crystal lies 37 meV per atom above another structure of this formula, in space group Pbca."]}, "run_times": {"this_property": ["r²SCAN DFPT Γ-point phonons, permittivity and Born charges with their ground state (11 atoms, 64 k-points, further k-points of its own for the field's response): 15 s on 16 vCPUs (Intel Xeon)."]}}